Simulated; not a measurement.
{"title": "Ordered monolayers of R–COOH (R = undecyl) on bare W(110)", "method": "Plane-wave PAW DFT in VASP 6.6.1, at 0 K with no vibrations. rev-vdW-DF2 relaxed the structures, and r²SCAN+rVV10, optB88-vdW and BEEF-vdW are single points on those. The three vdW-DFs use VASP's recommended PAW datasets at 500 eV, and r²SCAN+rVV10 harder ones at 600 eV. The single points have real-space projectors, a dipole correction and on a metal a finer mesh of k-points than the relaxations. Smearing is Gaussian, of 0.15 eV on a metal and otherwise 0.03, and energies are extrapolated to none. At each density, rigid molecules with extended chains were packed from random starts, the learned potential PET-MAD-S with D3 relaxed and varied the best of those, and DFT relaxed the lowest few. The free molecule is the lowest of up to four conformers, with its chain extended. A second search on the potential began from the lowest arrangements of the heads and their protons that it had found with ethyl tails.", "known_errors": "This kind of calculation missed our marks against measured monolayers, each of which was compared at its measured density, or else at the one with the lowest energy per molecule. For 33 layers the change of work function was off by 0.5 to 0.6 eV (69 to 87%, by the functional), mostly too negative, which is about as poor as guessing one value. Only 8 of those were measured from a clean face, and there rev-vdW-DF2 was off by 0.4 eV (56%). The tilts of 22 were off by 23° (109%), mostly too large. The thicknesses of 13 were off by 18%, and the densities of 18 by 19%, both mostly too small. The energies are unchecked. A second, harder search of 55 random layers found a packing over 0.1 eV lower for 3 of them, by up to 0.3 eV (16%). It moved their changes of work function, which depend strongly on the packing, by about 0.14 eV (12%) on average, and by up to 1.6 eV. Finer k-points moved 16 layers' energies by at most 0.02 eV (0.3% on average). The layer is a perfect crystal with at most three molecules in its cell, on a flat face. So small a cell can space the heads unevenly, which overstates a layer's crowding. A real layer has disordered chains, domains and pinholes, and may rebuild the face, as thiolates do on Cu, Ag and Au by binding adatoms. The search started from the stated form of the head, with acidic protons free to move, so another form may be lower. No barrier to forming the layer, or to its falling apart, was calculated. The energies leave out the entropy that a gas loses on binding, and any solvent, so they don't by themselves say which density forms. ", "face": {"name": "bare W(110)", "made": "The slab was cut from the bulk crystal, with 4 atomic layers. The lowest 2 are held at the bulk's places. It keeps the lattice constants of r²SCAN+rVV10, and was relaxed again in each layer's own cell."}, "molecule": {"formula": "C₁₂H₂₄O₂", "smiles": "OC(=O)CCCCCCCCCCC", "R": "undecyl"}, "equation": "R–COOH → RCOO* + ½ H₂", "notation": "* marks what is on the face, and a negative energy is downhill from the clean face and the gas. A tilt is from the face's normal, and the thickness runs from the clean face's highest atom to each molecule's highest, both other than H, and is averaged over the cell's molecules. The change of work function is that of the vacuum level over the face, against that under the slab.", "layers": [{"molecules_per_nm²": 4.72, "area_per_molecule_Å²": 21.2, "molecules_in_the_cell": 1, "k_points": "9×10", "energy_of_the_equation_per_molecule_eV": {"rev-vdW-DF2": -3.07, "r²SCAN+rVV10": -3.21, "optB88-vdW": -3.44}, "energy_per_area_in_rev-vdW-DF2_eV_per_nm²": -14.5, "change_of_work_function_eV": {"rev-vdW-DF2": -1.09, "r²SCAN+rVV10": -1.21, "optB88-vdW": -1.0}, "work_function_of_the_clean_slab_eV": {"rev-vdW-DF2": 5.07, "r²SCAN+rVV10": 5.02, "optB88-vdW": 5.07, "BEEF-vdW": 5.07}, "tilt_of_each_tail_degrees": [35], "thickness_Å": 13.7, "gauche_bonds_within_the_cell's_tails": 0, "each_molecule's_bonds_to_the_face_Å": ["O–W 2.14, O–W 2.17, O–W 2.20, O–W 2.21, C–W 2.31, C–W 2.62"], "packings_relaxed_with_the_potential": 221, "DFT's_other_packings_above_it_eV_per_molecule": [0.06, 0.07, 0.12], "notes_on_the_results": {"doubts": ["A carboxylate has bent over, and binds through its carbon too, with two single C–O bonds. Its dipole is unlike the upright form's."]}}, {"molecules_per_nm²": 4.04, "area_per_molecule_Å²": 24.7, "molecules_in_the_cell": 2, "k_points": "4×9", "energy_of_the_equation_per_molecule_eV": {"rev-vdW-DF2": -2.96, "r²SCAN+rVV10": -3.12, "optB88-vdW": -3.36, "BEEF-vdW": -2.36}, "energy_per_area_in_rev-vdW-DF2_eV_per_nm²": -12.0, "change_of_work_function_eV": {"rev-vdW-DF2": -1.54, "r²SCAN+rVV10": -1.66, "optB88-vdW": -1.48, "BEEF-vdW": -1.44}, "work_function_of_the_clean_slab_eV": {"rev-vdW-DF2": 5.12, "r²SCAN+rVV10": 5.02, "optB88-vdW": 5.07, "BEEF-vdW": 5.07}, "tilt_of_each_tail_degrees": [47, 42], "thickness_Å": 12.7, "gauche_bonds_within_the_cell's_tails": 0, "each_molecule's_bonds_to_the_face_Å": ["O–W 2.08, O–W 2.12"], "packings_relaxed_with_the_potential": 234, "DFT's_other_packings_above_it_eV_per_molecule": [0.01, 0.04, 0.07], "notes_on_the_results": {"doubts": ["A carboxylate has bent over, and binds through its carbon too, with two single C–O bonds. Its dipole is unlike the upright form's."]}}, {"molecules_per_nm²": 3.54, "area_per_molecule_Å²": 28.3, "molecules_in_the_cell": 1, "k_points": "8×8", "energy_of_the_equation_per_molecule_eV": {"rev-vdW-DF2": -3.15, "r²SCAN+rVV10": -3.26, "optB88-vdW": -3.51, "BEEF-vdW": -2.38}, "energy_per_area_in_rev-vdW-DF2_eV_per_nm²": -11.1, "change_of_work_function_eV": {"rev-vdW-DF2": -1.06, "r²SCAN+rVV10": -1.18, "optB88-vdW": -0.99, "BEEF-vdW": -0.95}, "work_function_of_the_clean_slab_eV": {"rev-vdW-DF2": 5.07, "r²SCAN+rVV10": 5.02, "optB88-vdW": 5.06, "BEEF-vdW": 5.06}, "tilt_of_each_tail_degrees": [53], "thickness_Å": 10.9, "gauche_bonds_within_the_cell's_tails": 0, "each_molecule's_bonds_to_the_face_Å": ["O–W 2.16, O–W 2.16, O–W 2.20, O–W 2.23, C–W 2.25, C–W 2.66"], "packings_relaxed_with_the_potential": 238, "DFT's_other_packings_above_it_eV_per_molecule": [0.03, 0.03], "notes_on_the_results": {"doubts": ["A carboxylate has bent over, and binds through its carbon too, with two single C–O bonds. Its dipole is unlike the upright form's."]}}], "between_the_densities": {"one_density_is_within_0.05_eV_of_the_lowest_in_every_method": true, "energy_of_each_added_molecule_eV": {"from 3.54 to 4.04 per nm²": {"rev-vdW-DF2": -1.7, "r²SCAN+rVV10": -2.1, "optB88-vdW": -2.4, "BEEF-vdW": -2.2}, "from 4.04 to 4.72 per nm²": {"rev-vdW-DF2": -3.7, "r²SCAN+rVV10": -3.8, "optB88-vdW": -3.9}}, "note": "An added molecule's energy is a small difference between two layers, which magnifies their errors several times."}, "structure_of_one_layer": {"molecules_per_nm²": 4.72, "cell_Å": [[0.913, 5.162, 0.0], [-3.65, 2.581, 0.0], [0.0, 0.0, 42.0]], "atoms_Å": ["W -2.74 3.87 1.00 held", "W -1.83 5.16 3.24 held", "W -1.82 1.29 5.51", "W -0.97 2.61 7.65", "W 0.00 3.87 1.00 held", "W 0.00 0.00 3.24 held", "W -2.75 3.86 5.48", "W -1.81 5.15 7.62", "W -1.83 1.29 1.00 held", "W -0.91 2.58 3.24 held", "W 0.01 3.88 5.47", "W -3.68 2.55 7.82", "O -3.02 1.15 9.39", "C -1.90 1.96 9.66", "O -0.67 1.37 9.40", "C -2.03 2.59 11.03", "C -0.90 3.48 11.52", "C -1.16 3.91 12.97", "C -0.06 4.75 13.60", "C -0.36 5.12 15.05", "C 0.73 5.97 15.71", "C 0.43 6.31 17.17", "C 1.52 7.16 17.83", "C 1.25 7.48 19.30", "C 2.34 8.34 19.94", "C 2.07 8.66 21.41", "H -2.15 1.73 11.73", "H -2.98 3.14 11.05", "H -0.80 4.36 10.86", "H 0.07 2.94 11.45", "H -2.12 4.47 13.01", "H -1.32 3.00 13.59", "H 0.90 4.20 13.56", "H 0.10 5.67 13.01", "H -0.51 4.20 15.64", "H -1.32 5.67 15.10", "H 1.70 5.44 15.65", "H 0.87 6.91 15.14", "H -0.54 6.84 17.24", "H 0.30 5.37 17.74", "H 1.65 8.10 17.27", "H 2.49 6.63 17.75", "H 1.15 6.53 19.88", "H 0.27 7.99 19.40", "H 2.43 9.29 19.37", "H 3.31 7.83 19.84", "H 2.01 7.73 22.01", "H 2.88 9.28 21.84", "H 1.12 9.21 21.54"]}, "run_times": ["rev-vdW-DF2 relaxation of a molecule in VASP, with the learned potential PET-MAD-S choosing the steps, 2 runs (38 atoms): 547 to 549 s each on 32 vCPUs (AMD EPYC).", "single points of a molecule in VASP, in rev-vdW-DF2, optB88-vdW, BEEF-vdW (38 atoms): 533 s on 32 vCPUs (AMD EPYC).", "single points of a molecule in VASP, in r²SCAN+rVV10 (38 atoms): 637 s on 32 vCPUs (AMD EPYC).", "rev-vdW-DF2 relaxation of a molecule in VASP, with the learned potential PET-MAD-S choosing the steps (2 atoms): 160 s on 8 vCPUs (AMD EPYC).", "single points of a molecule in VASP, in rev-vdW-DF2, optB88-vdW, BEEF-vdW (2 atoms): 206 s on 8 vCPUs (AMD EPYC).", "single points of a molecule in VASP, in r²SCAN+rVV10 (2 atoms): 183 s on 8 vCPUs (AMD EPYC).", "search over packings with the learned potential PET-MAD-S and D3, 12 runs (22 to 53 atoms): 102 to 469 s each on 16 vCPUs (AMD EPYC, Intel Xeon).", "rev-vdW-DF2 relaxation in VASP, with the learned potential PET-MAD-S choosing the steps, 13 runs (12 to 49 atoms): 760 to 3,917 s each on 16 vCPUs (AMD EPYC, Intel Xeon).", "single points in VASP, in rev-vdW-DF2, optB88-vdW, BEEF-vdW, 7 runs (12 to 49 atoms): 1,960 to 5,491 s each on 16 vCPUs (AMD EPYC, Intel Xeon).", "single points in VASP, in r²SCAN+rVV10, 6 runs (12 to 102 atoms): 3,328 to 12,506 s each on 32 vCPUs (AMD EPYC, Intel Xeon).", "single points in VASP, in rev-vdW-DF2, with spin (49 atoms): 882 s on 16 vCPUs (AMD EPYC).", "search over packings with the learned potential PET-MAD-S and D3, 6 runs (48 to 102 atoms): 257 to 496 s each on 32 vCPUs (AMD EPYC, Intel Xeon).", "rev-vdW-DF2 relaxation in VASP, with the learned potential PET-MAD-S choosing the steps, 7 runs (53 to 102 atoms): 1,014 to 3,925 s each on 32 vCPUs (AMD EPYC).", "single points in VASP, in rev-vdW-DF2, optB88-vdW, BEEF-vdW, 5 runs (53 to 102 atoms): 1,784 to 5,122 s each on 32 vCPUs (AMD EPYC).", "single points in VASP, in rev-vdW-DF2, with spin, 2 runs (53 to 102 atoms): 693 to 1,258 s each on 32 vCPUs (AMD EPYC, Intel Xeon)."]}